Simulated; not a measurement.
{"property": "segregation of a dopant, solute or vacancy to a planar fault", "host": "SiC", "host_structure": "4H", "fault": "quadruple Shockley stacking fault (4,4) on (0 0 0 1)", "guest": "interstitial H, at a charge of +1", "series": ["Interstitials at the quadruple Shockley stacking fault (4,4) on (0 0 0 1) in 4H-SiC"], "definition": "A segregation energy is that of the cell with the guest at a site, less that with it at the reference, 12.3 Å from the fault's middle. A negative one means that the fault binds the guest. The fault's numbers are Zhdanov's, counted towards the Si face. The cell has a uniform background of opposite charge, and no free carriers. The record is for this charge alone, which needn't be the stable one. The fault is polar: in r²SCAN an electron's potential energy steps by −0.251 eV across it, as the height rises towards the cation face. So a positive guest lies 0.251 eV higher anywhere above the fault, until free carriers screen the step. Its energies are shifted to count from the crystal on the other side, with the repeated cell's own field taken out. Every method takes r²SCAN's step, so they agree more than they otherwise would. ", "method": "r²SCAN in VASP 6.6.1, with plane waves and PAW, in a fixed periodic cell of 288 sites, in which the faults lie 30 Å apart and the guest 10.7 Å from its images. The learned potential PET-MAD, which knows no charge, relaxed 37 starts, in the empty spheres and bonds near the fault and far from it. r²SCAN relaxed every atom from 20 starts, among them the potential's lowest forms, shaken and without symmetry. It took the PAW files C, Si and H, and our own optimiser moved the atoms. Any Bader charges are critic2's, on VASP's grid, and any moments are within the PAW spheres. The plane waves had a cutoff of 500 eV, with Gaussian smearing of 0.01 eV, and energies are taken to zero width. The k-mesh was 2×2×1, shifted off Γ. Each final structure was run with and without spin, unless it had closed shells and a gap of over 0.4 eV, and the lower state kept. HSE06 and PBEsol repeated the main sites as single points on r²SCAN's structures, at 500 and 500 eV. The structures were scaled by 1.001 for PBEsol, which brings the pure host to that functional's own volume. HSE06 began from r²SCAN's spin, at the one k-point (¼, ¼, ¼) and with a coarser grid for the orbitals, and its energies add r²SCAN's change from those to its own mesh and grid. There is no spin–orbit coupling, and no vibration or temperature. Neighbours are listed out to 2.30 Å, or to 1.22 times the nearest one's distance if that is more. The clean fault's and the perfect crystal's values are from smaller cells, with their own meshes and cutoffs. VASP's warning BRMIX is harmless where it comes from starting a charged cell with neutral atoms' densities.", "known_errors": "No segregation energy has been checked against a measurement. Wider or longer cells moved ten guests' energies by 0.003 eV (3%) on average, and at most by 0.019. A search with about three times the starts, and harder shakes, changed one of 32 cases drawn at random by over 0.01 eV: an interstitial H, by 0.08. None of those guests had a lone pair. Any checks and tests that are quoted were made in another program, our DFT code, on like cells. On 33 cases in semiconductors, the two programs' segregation energies differed on average by 0.005 eV (2%) in r²SCAN and 0.004 (2%) in HSE06, and at most by 0.04 of 1.5 eV.", "doubts": ["Some of these results are doubtful; see the notes after them."], "segregation_energy_on_the_lowest_site_found_near_the_fault's_middle_eV": {"r2SCAN": 0.074, "HSE06": 0.074, "PBEsol": 0.067}, "agreement": "The methods agree on the sign. They span 0.007, or 10% of their mean size.", "sites": [{"height_ang": -0.63, "segregation_energy_eV": {"r2SCAN": 0.322}, "r2SCAN": {"neighbours_ang": "1 C at 1.112, 1 Si at 1.756, 1 Si at 1.770, 1 C at 2.215, 1 C at 2.228, 1 Si at 2.296", "bader_charge_e": -0.1, "gap_on_a_mesh_that_misses_the_band_edges_eV": 2.14}}, {"height_ang": 0.78, "segregation_energy_eV": {"r2SCAN": 0.134, "HSE06": 0.139, "PBEsol": 0.118}, "r2SCAN": {"neighbours_ang": "1 C at 1.111, 1 Si at 1.829, 1 Si at 1.929, 1 C at 2.117, 1 Si at 2.161, 1 C at 2.216", "bader_charge_e": 0.1, "gap_on_a_mesh_that_misses_the_band_edges_eV": 2.17}}, {"height_ang": 2.06, "segregation_energy_eV": {"r2SCAN": 0.159}, "r2SCAN": {"neighbours_ang": "1 C at 1.115, 1 Si at 1.830, 1 Si at 1.880, 1 C at 2.135, 1 C at 2.183, 1 Si at 2.192", "bader_charge_e": 0.1, "gap_on_a_mesh_that_misses_the_band_edges_eV": 2.15}}, {"height_ang": -2.19, "segregation_energy_eV": {"r2SCAN": 0.137}, "r2SCAN": {"neighbours_ang": "1 C at 1.113, 1 Si at 1.769, 1 Si at 2.015, 1 C at 2.068, 1 Si at 2.141", "bader_charge_e": 0.1, "gap_on_a_mesh_that_misses_the_band_edges_eV": 2.15}}, {"height_ang": 2.8, "segregation_energy_eV": {"r2SCAN": 0.127}, "r2SCAN": {"neighbours_ang": "1 C at 1.114, 1 Si at 1.732, 1 C at 2.044, 1 Si at 2.084, 1 Si at 2.119", "bader_charge_e": 0.0, "gap_on_a_mesh_that_misses_the_band_edges_eV": 2.13}}, {"height_ang": -4.72, "segregation_energy_eV": {"r2SCAN": 0.074, "HSE06": 0.074, "PBEsol": 0.067}, "r2SCAN": {"neighbours_ang": "1 C at 1.114, 1 Si at 1.748, 1 C at 2.055, 1 Si at 2.078, 1 Si at 2.097", "bader_charge_e": 0.0, "gap_on_a_mesh_that_misses_the_band_edges_eV": 2.15}}, {"height_ang": 5.41, "segregation_energy_eV": {"r2SCAN": 0.208}, "r2SCAN": {"neighbours_ang": "1 C at 1.117, 1 Si at 1.818, 1 Si at 1.910, 1 C at 2.109, 1 Si at 2.198, 1 C at 2.210", "bader_charge_e": 0.1, "gap_on_a_mesh_that_misses_the_band_edges_eV": 2.05}}, {"height_ang": -12.29, "role": "the reference", "stands_at_eV": 0.0, "r2SCAN": {"neighbours_ang": "1 C at 1.114, 1 Si at 1.739, 1 C at 2.045, 1 Si at 2.090, 1 Si at 2.110", "bader_charge_e": 0.0, "gap_on_a_mesh_that_misses_the_band_edges_eV": 2.48}}, {"height_ang": 12.87, "segregation_energy_eV": {"r2SCAN": 0.252}, "r2SCAN": {"neighbours_ang": "1 C at 1.114, 1 Si at 1.740, 1 C at 2.046, 1 Si at 2.090, 1 Si at 2.110", "bader_charge_e": 0.0, "gap_on_a_mesh_that_misses_the_band_edges_eV": 2.38}}, {"height_ang": -13.03, "segregation_energy_eV": {"r2SCAN": 0.029}, "r2SCAN": {"neighbours_ang": "1 C at 1.115, 1 Si at 1.838, 1 Si at 1.878, 1 C at 2.140, 1 C at 2.179, 1 Si at 2.185", "bader_charge_e": 0.1, "gap_on_a_mesh_that_misses_the_band_edges_eV": 2.5}}, {"height_ang": -14.3, "segregation_energy_eV": {"r2SCAN": 0.005}, "r2SCAN": {"neighbours_ang": "1 C at 1.112, 1 Si at 1.833, 1 Si at 1.910, 1 C at 2.125, 1 Si at 2.176, 1 C at 2.201", "bader_charge_e": 0.1, "gap_on_a_mesh_that_misses_the_band_edges_eV": 2.51}}, {"height_ang": -14.62, "segregation_energy_eV": {"r2SCAN": 0.027}, "r2SCAN": {"neighbours_ang": "1 C at 1.105, 1 Si at 1.758, 1 Si at 1.898, 1 C at 2.118, 1 Si at 2.279", "bader_charge_e": 0.0, "gap_on_a_mesh_that_misses_the_band_edges_eV": 2.5}}], "clean_fault_r2SCAN": {"energy_mJ_per_m2": -4.2, "expansion_along_the_normal_ang": -0.015, "volume_for_each_site_ang3": 10.31}, "perfect_crystal_r2SCAN": {"space_group": "P6_3mc (186)", "unstrained_cell_to_which_the_indices_refer": {"a_ang": 3.076, "b_ang": 3.076, "c_ang": 10.071, "alpha": 90.0, "beta": 90.0, "gamma": 120.0}, "bulk_modulus_at_fixed_shape_and_sites_GPa": 228, "unstrained_gap_on_its_own_denser_mesh_eV": 2.61}, "structures_r2SCAN": {"about": "The atoms are those nearest the guest, in Å from it, with z along the fault's normal.", "cell_ang": [[9.228, -5.328, 0.0], [0.0, 10.655, 0.0], [0.0, 0.0, 30.199]], "at_a_height_of_-4.72_ang": ["H 0.000 0.000 0.000", "C 0.772 0.429 0.679", "Si 0.880 0.490 -1.428", "C -0.698 -0.419 -1.887", "Si -0.772 1.398 1.330", "Si 0.838 -1.390 1.328", "C -2.250 0.463 0.640", "C -0.710 -2.205 0.640", "Si -2.255 0.473 -1.259", "Si -0.703 -2.214 -1.258", "Si -2.257 -1.320 1.274", "Si 2.380 1.359 1.249", "C 0.834 2.261 -1.896", "C 2.390 -0.434 -1.896", "C -0.718 3.129 0.638", "C 2.365 -2.211 0.638", "Si -0.720 3.130 -1.254", "Si 2.365 -2.214 -1.254"], "at_the_reference": ["H 0.000 0.000 0.000", "C -0.015 0.868 0.699", "Si -0.016 0.988 -1.431", "C -0.015 -0.835 -1.866", "Si 1.593 0.014 1.354", "Si -1.621 0.014 1.351", "C 1.525 -1.734 0.658", "C -1.554 -1.734 0.658", "Si 1.537 -1.735 -1.238", "Si -1.566 -1.735 -1.238", "Si -0.014 -2.631 1.299", "Si -0.013 2.723 1.269", "C 1.543 1.835 -1.875", "C -1.574 1.835 -1.875", "C 3.068 0.925 0.656", "C -3.097 0.925 0.656", "Si 3.071 0.923 -1.234", "Si -3.100 0.923 -1.234"]}, "notes_on_the_results": {"doubts": ["A relaxation ended before it had converged.", "The lowest is the outermost on the polar step's low side, so its energy is probably a part of that step, and would fall towards zero farther out."]}, "run_times": ["r²SCAN relaxation of the perfect crystal, in VASP (8 atoms): 614 s on 16 vCPUs (AMD EPYC).", "r²SCAN relaxation of a fault, with single points of it and of the perfect crystal, in VASP, 2 runs (24 to 48 atoms): 314 to 863 s each on 32 vCPUs (AMD EPYC).", "a search of a guest's sites and forms on the learned potential PET-MAD (288 atoms): 415 s on 16 vCPUs (AMD EPYC).", "r²SCAN runs of the wide cell without a guest, in VASP, 2 runs (288 atoms): 734 to 7,071 s each on 32 vCPUs (AMD EPYC).", "r²SCAN relaxation and single point of a guest at one site, in VASP, 20 runs (289 atoms): 5,425 to 26,619 s each on 32 vCPUs (AMD EPYC).", "HSE06 single points on r²SCAN's structures, in VASP, 3 runs (289 atoms): 2,218 to 3,673 s each on 32 vCPUs (AMD EPYC).", "PBEsol search for the perfect crystal's volume, in VASP (8 atoms): 41 s on 16 vCPUs (AMD EPYC).", "PBEsol single points on r²SCAN's structures, in VASP, 3 runs (289 atoms): 388 to 398 s each on 32 vCPUs (AMD EPYC)."]}